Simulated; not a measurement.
{"material": "amorphous Si₇₀Y₂₅Sr₅ oxide", "family": "silicate, aluminate and oxynitride glasses", "design": {"Al": 0, "Mg": 0, "Sr": 5, "La": 0, "Y": 25, "Sc": 0, "Ta": 0, "Ti": 0, "nitrogen": 0}, "nominal_atomic_percent": {"Si": 24.78, "Y": 8.85, "Sr": 1.77, "O": 64.6}, "method": "One small cell of this glass, which a learned potential quenched from the melt. r²SCAN in the DFT code relaxed the atoms without spin, in a cell whose volume the potential had set, and HSE06 was run on the result. A gap lies between a cell's highest filled and lowest empty levels at Γ, so tail and defect states count. The formation energy is from the elements' crystals and O₂ and N₂ molecules, with no correction. The quench is many orders of magnitude faster than any real melt's, and the glass has no hydrogen or pores, so a deposited film may be denser or lighter. This composition may crystallise or unmix when it is really melted.", "check_against_measurements": "None of these values has been checked against measurements.", "atoms_in_the_cell": {"O": 53, "Si": 20, "Sr": 1, "Y": 8}, "shows_crystalline_order": false, "formation_energy_ev_per_atom": -3.186, "r2scan_gap_ev": 4.806, "hse06_gap_ev": 5.898, "relaxation": {"converged": true, "steps": 6, "energy_change_ev": -0.11, "largest_force_left_ev_per_angstrom": 0.055}, "structure_from_the_learned_potential": {"cubic_cell_side_angstrom": 10.541, "positions_angstrom": {"O": [[10.256, 5.34, 6.35], [7.896, 1.443, 5.69], [3.267, 3.328, 9.266], [6.153, 6.749, 7.087], [5.45, 9.307, 9.545], [6.188, 3.903, 7.083], [10.27, 8.865, 8.499], [10.16, 0.111, 6.516], [9.996, 4.429, 1.496], [5.26, 1.362, 4.622], [1.83, 9.307, 6.766], [1.3, 0.338, 8.772], [1.049, 8.978, 1.85], [3.973, 3.422, 5.19], [1.491, 3.993, 7.533], [7.153, 9.666, 7.601], [6.238, 9.12, 1.552], [8.019, 5.605, 8.355], [3.146, 2.052, 3.02], [5.858, 3.346, 2.914], [7.762, 5.687, 2.086], [7.039, 1.007, 2.36], [3.887, 5.528, 0.994], [3.504, 10.219, 2.089], [3.343, 5.271, 3.46], [7.508, 2.964, 0.852], [4.885, 1.795, 0.993], [9.649, 5.96, 3.855], [9.039, 7.58, 5.873], [7.25, 9.417, 4.026], [0.656, 2.721, 9.611], [2.789, 0.94, 5.413], [3.247, 5.91, 5.986], [1.424, 6.053, 1.834], [2.085, 9.267, 4.163], [5.684, 4.607, 9.848], [4.228, 9.182, 5.774], [10.165, 2.709, 6.136], [7.758, 5.23, 5.671], [7.897, 8.49, 10.087], [1.266, 5.084, 9.975], [1.522, 4.093, 4.93], [8.647, 3.497, 3.51], [5.951, 6.916, 0.12], [10.331, 0.69, 0.404], [5.096, 0.68, 7.598], [9.902, 0.961, 4.042], [3.353, 7.694, 2.423], [9.867, 6.662, 0.193], [8.804, 9.791, 1.992], [2.343, 1.346, 0.519], [3.842, 6.555, 9.091], [6.748, 1.177, 9.471]], "Si": [[3.764, 1.938, 4.533], [3.001, 6.135, 2.173], [0.58, 3.989, 6.233], [2.479, 9.044, 2.557], [1.04, 1.253, 10.104], [6.374, 8.484, 0.083], [0.582, 9.945, 7.649], [3.02, 4.747, 4.932], [8.96, 4.904, 2.776], [6.94, 5.332, 7.156], [9.519, 1.337, 5.571], [6.16, 10.505, 8.619], [6.265, 2.374, 1.727], [7.274, 9.902, 2.508], [3.473, 1.24, 1.644], [0.401, 5.581, 0.685], [4.722, 5.87, 10.216], [1.766, 3.81, 9.095], [2.778, 9.854, 5.529], [9.178, 6.057, 5.416]], "Sr": [[9.995, 9.006, 4.058]], "Y": [[4.068, 7.37, 7.173], [9.998, 8.927, 0.315], [7.726, 5.124, 0.054], [9.232, 1.746, 2.054], [8.34, 7.88, 7.952], [6.718, 3.187, 4.844], [6.23, 10.322, 5.69], [5.229, 2.707, 8.789]]}}, "structure_relaxed_by_dft": {"cubic_cell_side_angstrom": 10.541, "positions_angstrom": {"O": [[10.223, 5.366, 6.368], [7.892, 1.432, 5.657], [3.261, 3.342, 9.264], [6.171, 6.776, 7.101], [5.456, 9.246, 9.468], [6.177, 3.926, 7.095], [10.278, 8.907, 8.499], [10.143, 0.139, 6.521], [9.993, 4.433, 1.504], [5.262, 1.362, 4.623], [1.81, 9.328, 6.757], [1.319, 0.387, 8.743], [1.063, 8.964, 1.838], [3.92, 3.392, 5.216], [1.474, 4.023, 7.549], [7.164, 9.665, 7.574], [6.237, 9.172, 1.49], [8.028, 5.63, 8.346], [3.148, 2.034, 3.018], [5.852, 3.364, 2.916], [7.747, 5.666, 2.101], [7.052, 1.032, 2.398], [3.893, 5.503, 1.013], [3.516, 10.202, 2.096], [3.35, 5.252, 3.49], [7.503, 2.979, 0.862], [4.897, 1.777, 1.015], [9.629, 5.938, 3.852], [9.042, 7.603, 5.835], [7.241, 9.404, 3.982], [0.662, 2.747, 9.642], [2.792, 0.915, 5.391], [3.258, 5.869, 6.023], [1.44, 6.051, 1.882], [2.075, 9.249, 4.16], [5.704, 4.592, 9.871], [4.214, 9.154, 5.771], [10.138, 2.726, 6.146], [7.736, 5.251, 5.656], [7.906, 8.459, 10.072], [1.286, 5.109, 10.003], [1.48, 4.126, 4.942], [8.646, 3.47, 3.507], [5.95, 6.908, 0.123], [10.356, 0.687, 0.387], [5.123, 0.687, 7.572], [9.928, 0.964, 4.036], [3.368, 7.68, 2.446], [9.895, 6.691, 0.258], [8.803, 9.824, 1.965], [2.36, 1.327, 0.51], [3.841, 6.505, 9.099], [6.708, 1.13, 9.496]], "Si": [[3.761, 1.922, 4.528], [3.025, 6.12, 2.2], [0.549, 4.014, 6.259], [2.489, 9.031, 2.558], [1.056, 1.266, 10.092], [6.37, 8.475, 0.042], [0.578, 9.99, 7.641], [2.995, 4.73, 4.958], [8.943, 4.884, 2.779], [6.941, 5.345, 7.161], [9.514, 1.353, 5.557], [6.158, 10.491, 8.595], [6.261, 2.388, 1.742], [7.263, 9.919, 2.48], [3.488, 1.223, 1.646], [0.42, 5.589, 0.728], [4.73, 5.845, 10.226], [1.77, 3.835, 9.118], [2.78, 9.838, 5.523], [9.154, 6.069, 5.402]], "Sr": [[9.999, 9.006, 4.011]], "Y": [[4.092, 7.344, 7.198], [9.991, 8.944, 0.308], [7.729, 5.131, 0.065], [9.233, 1.735, 2.047], [8.352, 7.891, 7.931], [6.731, 3.193, 4.837], [6.221, 10.297, 5.668], [5.232, 2.683, 8.772]]}}, "run_times": ["a learned potential's quench at 7 K/ps in LAMMPS, 4 melts to a run, 4 runs (399 to 401 atoms): 4,048 to 4,211 s each on 4 vCPUs (AMD EPYC).", "a learned potential's quench of 6 small cells in LAMMPS (82 atoms): 194 s on 4 vCPUs (AMD EPYC).", "r²SCAN relaxation, 6 runs (79 to 82 atoms): 34 to 82 s each on 16 vCPUs (Intel Xeon).", "r²SCAN single point, 6 runs (79 to 82 atoms): 6 to 18 s each on 16 vCPUs (AMD EPYC, Intel Xeon).", "HSE06 single point, 6 runs (79 to 82 atoms): 15 to 42 s each on 16 vCPUs (AMD EPYC, Intel Xeon)."]}